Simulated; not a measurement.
{"formula": "Ba2YGaO5", "space_group": "P2_1/c", "property": "effective masses", "method": {"name": "r²SCAN without spin–orbit coupling or phonons, as the bare bands' conductivity masses, averaged over each edge's carriers at 300 K", "program": "The DFT code and BoltzTraP2 26.3.1", "known_error": "We have no test on bands as narrow as its holes', whose masses depend strongly on the functional, and whose real carriers often hop as small polarons, while in our tests the electrons' masses of 12 semiconductors were 8% off HSE06's."}, "notes": ["A carrier's mass is the harmonic mean over directions.", "The distance to the next band is the least at one k-point, among the states within 0.1 eV of the edge.", "Coordinates of k are in the reciprocal axes of the conventional cell.", "The remaining notes are on the crystal's structure and ground state.", "The gap in r²SCAN is typically 20 to 30% too narrow, by our tests."], "caution": "Some of these results are doubtful; see the notes after them.", "structure": {"cell": {"a": 7.773, "b": 6.072, "c": 14.604, "beta": 120.36}, "sites": [["Ba", "4e", 0.1148, 0.2422, 0.1198], ["Ba", "4e", 0.3664, 0.7395, 0.349], ["Y", "4e", 0.1375, 0.2487, 0.3713], ["Ga", "4e", 0.3398, 0.7371, 0.083], ["O", "4e", 0.0252, 0.5461, 0.7727], ["O", "4e", 0.1639, 0.7348, 0.633], ["O", "4e", 0.2561, 0.5456, 0.479], ["O", "4e", 0.2868, 0.0382, 0.5192], ["O", "4e", 0.3905, 0.2351, 0.8246]], "relaxed_in": "r²SCAN", "starting_structure": "a guess, made by putting other elements into another crystal's structure, and relaxing or resizing it with learned potentials"}, "values": {"electron_mass_mₑ": 0.52, "electron_masses_by_direction_mₑ": {"at 7° from a": 0.4, "along b": 0.6, "at 7° from the normal to the ab plane": 0.65}, "electron_density_of_states_mass_mₑ": 0.52, "effective_density_of_conduction_states_at_300_K_per_cm3": 9.3e+18, "conduction_bottom_at": "Γ", "distance_to_the_next_conduction_band_eV": 0.4, "hole_mass_mₑ": 6.7, "hole_masses_by_direction_mₑ": {"along b": 4.7, "at 2° from c": 5.0, "at 2° from the normal to the bc plane": 31}, "hole_density_of_states_mass_mₑ": 9.7, "effective_density_of_valence_states_at_300_K_per_cm3": 7.5e+20, "valence_top_at": "near k = (0.25, 0, 0.08)", "distance_to_the_next_valence_band_eV": 0.0}, "ground_state": {"method": "r²SCAN", "program": "dft", "energy_above_hull_meV_per_atom": 0, "magnetic_order": "none"}, "notes_on_the_results": {"notes": ["HSE06 puts the valence top at Γ, so the holes' masses may differ from these."]}, "run_times": {"this_property": ["r²SCAN single point with band energies, 6 runs (36 atoms, 18 k-points): from 18 s (bands at 28 k-points) to 1.8 min (bands at 320 k-points) on 16 vCPUs (AMD EPYC), summing to 6.2 min.", "r²SCAN single point with band energies (36 atoms, 18 k-points, bands at 1 k-point): 13 s on 4 vCPUs (AMD EPYC).", "BoltzTraP2, band interpolation and Boltzmann transport (36 atoms, 16 bands, 514 irreducible k-points): 16 s on 4 vCPUs (AMD EPYC).", "Together these used 1.7 vCPU-hours."]}}